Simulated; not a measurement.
{"formula": "BaRhGe2", "space_group": "Cmcm", "property": "orbital make-up of the electronic states", "method": {"name": "r²SCAN, with Löwdin's projections of the states", "program": "our DFT code", "known_error": "In our tests on 61 crystals, our DFT code and VASP agreed within 0.05 eV on a centre and 1 point on a share nine times in ten, but another choice of orbitals often changes a share by 10 to 60% of itself, and typically moves a centre by 0.1 eV, or by 0.3 for an early metal's d and 0.7 for a metal's p."}, "notes": ["Our DFT code projects the states on free atoms' orbitals, made orthogonal by Löwdin's method, and our own script averages over energy, so counts and shares are approximate.", "A shell's centre is the mean energy of the middle 80% of its filled states, over all its element's atoms, and its marks are the means around their 10% and 90% points. Its count includes its share of the bonds, so a formally empty shell has one too.", "Energies are from the Fermi level, and states are counted down to −12 eV, or −17 for Ba 5p, Ge 4s and Ge 4p. A shell may have gaps between its marks, so its centre is a mean and needn't be a level. Weight in a distant band can pull a mark far out, and the centre too.", "Densities of states are of both spins, and are converged to about 5%, except beside narrow peaks and in dips. Those at the Fermi level are averaged over about 0.1 eV, so beside a steep edge they take in its tail.", "The rest of the states lies in shells that aren't named, such as most elements' outer s, or in no orbital, as between the atoms. Most metals' empty p shells aren't projected on, so their neighbours' counts and shares take in part of that weight.", "The empty d shell of Ba is projected on for the shares, and not for the counts.", "The d shell of Ba is wide enough to take in part of the neighbours' states, so its weight at the Fermi level can be too high.", "These states are calculated without spin–orbit coupling, which would split Ba 5p."], "structure": {"cell": {"a": 4.733, "b": 17.793, "c": 4.337}, "sites": [["Ba", "4c", 0, 0.1055, 0.25], ["Rh", "4c", 0, 0.3161, 0.25], ["Ge", "4c", 0, 0.4574, 0.25], ["Ge", "4c", 0, 0.7513, 0.25]], "relaxed_in": "r²SCAN", "starting_structure": "a guess, made by putting other elements into a known structure and scaling its cell"}, "values": {"filled_shells": {"Ba 5p": {"electrons_per_atom": 6.0, "centre_eV": -13.15, "lower_mark_eV": -13.5, "upper_mark_eV": -11.7}, "Rh 4d": {"electrons_per_atom": 8.5, "centre_eV": -2.43, "lower_mark_eV": -4.2, "upper_mark_eV": -0.9}, "Ge 4s": {"electrons_per_atom": 1.6, "centre_eV": -8.43, "lower_mark_eV": -10.2, "upper_mark_eV": -4.2}, "Ge 4p": {"electrons_per_atom": 3.0, "centre_eV": -2.6, "lower_mark_eV": -6.8, "upper_mark_eV": -0.5}}, "states_at_the_fermi_level_per_eV_per_atom": 0.51, "mean_states_per_eV_per_atom_in_ranges_from_the_fermi_level": {"−1.5 to 0 eV": 0.65, "−0.3 to 0 eV": 0.56, "0 to 0.3 eV": 0.5, "0 to 1.5 eV": 0.45}, "shares_at_the_fermi_level_percent": {"Ge 4p": 45, "Rh 4d": 25, "Ba 5d": 21, "Ge 4s": 4, "the rest": 5}, "states_at_the_fermi_level_per_eV_per_atom_of_its_element": {"Ba 5d": 0.42, "Rh 4d": 0.51, "Ge 4s": 0.039, "Ge 4p": 0.45}}, "ground_state": {"method": "r²SCAN", "program": "our DFT code", "energy_above_hull_meV_per_atom": 114, "magnetic_order": "none"}, "notes_on_the_results": {"notes": ["Within 1.5 eV of the Fermi level the density of states, per eV and atom and averaged over about 0.1 eV, is highest (0.87) at −1.00 eV. Within 1.5 eV of the Fermi level it is lowest (0.32) at the upper end of that range."]}, "run_times": {"this_property": ["Our DFT code, r²SCAN single point with density of states, 2 runs (8 atoms, 8×8×8 k-mesh, 2,940-point k-mesh for the density of states): 34 to 36 s each on 16 vCPUs (AMD EPYC).", "Of these, the runs added for the analysis of the shells (methods run: r²SCAN) used 9.1 vCPU-minutes.", "Of these, the runs added for the analysis of the Fermi level (methods run: r²SCAN) used 9.6 vCPU-minutes.", "A calculation may also rest on runs that weren't added for it."]}}